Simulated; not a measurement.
{"formula": "K2LiInP2", "space_group": "Cmce", "property": "Bader charges", "method": {"name": "r²SCAN, with Bader's analysis of the density", "program": "our DFT code", "known_error": "In our tests on over 100 crystals, our DFT code's and VASP's mean charges of an element differed by 0.01 e in the median, and by about 0.3 e at most, in perchlorates, where our DFT code's match a calculation with all the electrons."}, "notes": ["A Bader charge is not an oxidation state: in a salt it's usually smaller, and in an alloy it also counts how the atoms share the space.", "Our own script averages the atoms' charges, and gives any maximum of the density on a bond between two like atoms of a non-metal or metalloid to those atoms.", "The remaining notes are on the crystal's structure and ground state.", "The gap in r²SCAN is typically 20 to 30% too narrow, by our tests."], "caution": "The crystal's structure or ground state is in some doubt; see the notes after the results.", "values": {"mean_charges_e": {"K": 0.76, "Li": 0.87, "In": 0.74, "P": -1.56}, "mean_basin_volumes_Å3": {"K": 22.8, "Li": 3.9, "In": 20.8, "P": 39.6}}, "structure": {"cell": {"a": 12.56, "b": 15.244, "c": 6.24}, "sites": [["K", "8e", 0.25, 0.1779, 0.25], ["K", "8f", 0, 0.1744, 0.723], ["Li", "8d", 0.3812, 0, 0], ["In", "8d", 0.1325, 0, 0], ["P", "8e", 0.25, 0.4019, 0.25], ["P", "8f", 0, 0.0953, 0.228]], "relaxed_in": "r²SCAN", "starting_structure": "a guess, made by putting other elements into another crystal's structure, and relaxing or resizing it with learned potentials"}, "ground_state": {"method": "r²SCAN", "program": "our DFT code", "energy_above_hull_meV_per_atom": 0, "magnetic_order": "none"}, "notes_on_the_results": {"notes": ["The remaining notes are on the crystal's structure and ground state.", "Learned potentials relaxed some other structures of this formula and put them higher, and DFT didn't calculate them, so one may still be lower."]}, "run_times": {"this_property": ["Our DFT code, r²SCAN single point with Bader charges (24 atoms, 72 k-points): 14 s on 16 vCPUs (Intel Xeon)."]}}